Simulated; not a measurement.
{"title": "C dissolved in ordered TiAlN₂, between its sites and at its vacancies", "series": ["C in conducting nitrides, at vacancies", "C in conducting nitrides, between the sites", "Light impurities in ordered TiAlN₂, at Al vacancies", "Light impurities in ordered TiAlN₂, at N vacancies", "Light impurities in ordered TiAlN₂, at Ti vacancies", "Light impurities in ordered TiAlN₂, between the sites"], "method": "Plane-wave PAW DFT in VASP 6.6.1, in a neutral periodic cell of the ideal crystal, of fixed size, with no spin–orbit coupling. The supercells have no spin, though PBEsol tested the guest's main structures for a moment. The learned potentials PET-OMat-S 1.0 and PET-MAD-S 1.6 proposed structures and shaped the optimiser's steps, and give none of the values. r²SCAN relaxed them with quicker settings: a coarse 2×2×2 k-mesh, a smearing of 0.2 eV, a cutoff of 400 eV, and softer PAW datasets, some with fewer semicore shells. Those also gave the guest's force constants, by central differences with the host held still. Its final energies are single points at 500 eV, with the recommended or harder datasets, on a 5×5×5 mesh in the coarse mesh's density (Harris's energy), extrapolated from a smearing of 0.1 eV to none. For those each structure was given any symmetry that it had within 0.1 Å, and stretched to those datasets' lattice, which was relaxed at 800 eV. r²SCAN+rVV10, PBEsol and RPBE gave single points at those structures on the coarse mesh, stretched to each one's own lattice (for r²SCAN+rVV10 only to first order, by the pressure), and take r²SCAN's correction for the mesh and its force constants. Each relaxed its own gases and elements.", "search": "Each potential relaxed the guest from starts all over the crystal and within 2.8 Å of each vacancy, and shook the lowest forms. Forms with a neighbour of another element in the vacancy, and the guest at that neighbour's site, were also sought. r²SCAN screened the unlike low ones by single points, and relaxed the likeliest. A lower form can be missed, and the guest meets no other defect or guest. Twenty random cases were searched again, harder and from another seed but with the same potentials. They gave no lower interstitial, and one trap that was 0.04 eV lower. ", "definitions": "A solution energy is that of putting one guest atom in the crystal, in the lowest form found, and is positive where that costs energy. It's static unless it has the zero-point energies, of the guest and the gas alone. At a vacancy the guest may take the empty site or lie beside it, and the removed atom joins its own pure element (face-centred cubic Al; N₂ gas; hexagonal close-packed Ti), so those energies are lower in a crystal that is poor in that element, and the sites are not for one equilibrium. A binding energy is that gained when an interstitial guest meets a vacancy that is already there. A solubility is the guests per host atom in equilibrium with 1 bar of each named gas, for an ideal gas and guests that don't meet. Above about −2 it only says how far the guest's activity must fall for the solution to be dilute, and any compound that the guest forms with the host would cap it. Values at a temperature count the guest's own harmonic vibrations and its equivalent places, but not the host's vibrations, expansion, melting or changes of phase, which can be worth a decade or two. A relaxation volume is the defect's swelling of the crystal at a fixed shape: the rise in the cell's pressure times its volume, over the bulk modulus for an even scaling of the perfect crystal. A free crystal's can differ much where the crystal is anisotropic or its atoms shift under pressure, and a small one even in sign. The strain energy is roughly what the even swelling would release, and hasn't been taken off.", "known_errors": "We found no sound measurement for this sort of guest and host, so these values are unchecked. In tests, a still finer mesh moved solution and binding energies by up to 0.07 eV (6%) in eight cases, harder datasets at 600 eV by up to 0.04 eV (1%) in six, and a self-consistent density moved five solution energies by up to 0.03 eV (1%). Seventeen metals' vacancies were within 3% of a second program's. The fine mesh's own correction can be 0.6 eV (20 to 60%), so the other methods, which borrow it, aren't wholly independent. The cell's size wasn't tested. Relaxation volumes come from the coarse mesh, and were up to 12% off for five interstitials, and probably about 20% for copper's vacancy, though one doubtful test gave 50%.", "host": {"name": "ordered TiAlN₂", "structure": "rock salt with its two metals in the γ-LiFeO₂ order, as a model of the random alloy", "space_group": "I4_1/amd (141)", "r²SCAN lattice constants, Å": [4.155, 4.155, 8.318], "r²SCAN bulk modulus, under a uniform stretch with no relaxation, GPa": 278, "supercell": "128 sites, about 12 Å or more from their images", "formation energy, eV per atom": {"r²SCAN": -1.56, "r²SCAN+rVV10": -1.63, "PBEsol": -1.52, "RPBE": -1.14}, "r²SCAN mean Bader charges, e": {"Ti": 1.82, "Al": 2.46, "N": -2.14}}, "forms": {"as an interstitial": {"solution energy, eV": {"from diamond": {"static": {"r²SCAN": 4.7, "r²SCAN+rVV10": 4.77, "PBEsol": 4.87, "RPBE": 4.36}}, "from CH₄, leaving H₂": {"static": {"r²SCAN": 6.05, "r²SCAN+rVV10": 5.99, "PBEsol": 6.17, "RPBE": 5.81}, "with zero-point energies": {"r²SCAN": 5.54, "r²SCAN+rVV10": 5.48, "PBEsol": 5.67, "RPBE": 5.31}}}, "agreement": "r²SCAN, r²SCAN+rVV10, PBEsol and RPBE put the static solution energy from diamond from 4.36 to 4.87 eV, a spread of 11% of r²SCAN's value.", "log₁₀ of the solubility in this form": {"under CH₄ and H₂": {"100 °C": {"r²SCAN": -71.8, "r²SCAN+rVV10": -70.9, "PBEsol": -73.5, "RPBE": -68.8}, "400 °C": {"r²SCAN": -37.5, "r²SCAN+rVV10": -37.0, "PBEsol": -38.5, "RPBE": -35.9}, "800 °C": {"r²SCAN": -21.4, "r²SCAN+rVV10": -21.1, "PBEsol": -22.0, "RPBE": -20.4}}}, "r²SCAN's lowest form": {"form": "The guest is on a site of N, 0.62 Å from its centre. Site with no atom of its own within 0.7 Å: N (0.6 Å from the guest). An atom of N (1.4 Å from the guest) lies off the sites, or shares one.", "guest's nearest atoms' distances, Å": {"N": [1.36]}, "guest's Bader charge, e": -0.85, "guest's Bader volume, Å³": 8.7, "quanta of the guest's vibrations, meV": [80, 92, 134], "relaxation volume, Å³": 12.2, "strain energy of the fixed cell, eV": 0.11, "atoms around the guest (x y z from it, Å)": "N 0.00 -0.99 -0.94; Al 0.00 1.84 -0.31; Ti 0.00 -0.42 1.91; Ti -1.97 -0.43 -0.35; Ti 1.97 -0.43 -0.35; N 0.00 1.71 1.76; Al 0.00 -0.34 -2.61; N 2.13 1.69 -0.22; N -2.13 1.69 -0.22; Al 0.00 -2.72 -0.38; N -2.09 -0.44 1.88; N 2.09 -0.44 1.88; N 0.00 1.66 -2.33; N 0.00 -2.51 1.64; Al -2.08 1.65 1.75; Al 2.08 1.65 1.75; N -2.10 -2.55 -0.24; N 2.10 -2.55 -0.24; N 2.09 -0.44 -2.54; N -2.09 -0.44 -2.54"}, "other low forms": [{"static energy over that form, eV": {"r²SCAN": 0.1, "r²SCAN+rVV10": 0.09, "PBEsol": 0.11, "RPBE": 0.15}, "in r²SCAN": {"form": "The guest is on a site of N, 0.04 Å from its centre. Site with no atom of its own within 0.7 Å: N (2.8 Å from the guest). An atom of N (2.9 Å from the guest) lies off the sites, or shares one. An atom of N (3.0 Å from the guest) lies off the sites, or shares one.", "guest's nearest atoms' distances, Å": {"Al": [2.04, 2.05, 2.09], "Ti": [2.05, 2.05, 2.14]}, "guest's Bader charge, e": -2.43, "guest's Bader volume, Å³": 13.6, "quanta of the guest's vibrations, meV": [80, 84, 89], "relaxation volume, Å³": 11.8, "strain energy of the fixed cell, eV": 0.11, "atoms around the guest (x y z from it, Å)": "Al 0.00 0.21 -2.03; Ti -2.05 0.00 0.05; Ti 2.05 0.00 0.05; Al 0.00 -2.03 0.26; Al 0.00 2.09 0.08; Ti 0.00 0.03 2.14; N 0.00 -1.58 -2.41; N 0.00 2.13 -1.94; N 0.00 2.09 2.06; N 0.00 -2.57 -1.47; N 2.10 2.09 0.16; N -2.10 2.09 0.16; N -2.11 -2.10 0.20; N 2.11 -2.10 0.20; N 0.00 -2.09 2.13; N 2.13 0.04 -2.13; N -2.13 0.04 -2.13; N -2.08 0.00 2.25; N 2.08 0.00 2.25; Ti -1.98 -2.08 -1.98; Ti 1.98 -2.08 -1.98"}}]}, "at the Al vacancy": {"lone vacancy's formation energy, eV": {"r²SCAN": 0.95, "r²SCAN+rVV10": 1.09, "PBEsol": 1.53, "RPBE": 0.77}, "solution energy, with the making of the vacancy, eV": {"from diamond": {"static": {"r²SCAN": 5.7, "r²SCAN+rVV10": 5.88, "PBEsol": 6.27, "RPBE": 5.2}}, "from CH₄, leaving H₂": {"static": {"r²SCAN": 7.05, "r²SCAN+rVV10": 7.1, "PBEsol": 7.57, "RPBE": 6.65}, "with zero-point energies": {"r²SCAN": 6.52, "r²SCAN+rVV10": 6.57, "PBEsol": 7.05, "RPBE": 6.14}}}, "binding energy, eV": {"static": {"r²SCAN": -0.05, "r²SCAN+rVV10": -0.02, "PBEsol": 0.13, "RPBE": -0.06}, "with zero-point energies": {"r²SCAN": -0.04, "r²SCAN+rVV10": -0.01, "PBEsol": 0.14, "RPBE": -0.05}}, "agreement": "r²SCAN, r²SCAN+rVV10, PBEsol and RPBE put the static binding energy from -0.06 to 0.13 eV, a spread of 380% of r²SCAN's value, and differ on its sign.", "note": "The guest is hardly bound, or repelled, at the places tried near that vacancy, and one further off may bind it more.", "the lone vacancy, in r²SCAN": "Its lowest form found isn't the plain one. Site with no atom of its own within 0.7 Å: Ti (2.9 Å from the emptied site). An atom of Ti (0.0 Å from the emptied site) stands on a site of Al.", "in r²SCAN": {"form": "The guest is on a site of N, 0.6 Å from its centre. Sites with no atom of their own within 0.7 Å: N (0.6 Å from the guest), Al (2.0 Å from the guest). An atom of N (1.3 Å from the guest) lies off the sites, or shares one.", "guest's nearest atoms' distances, Å": {"N": [1.25]}, "guest's Bader charge, e": -0.24, "guest's Bader volume, Å³": 8.6, "quanta of the guest's vibrations, meV": [37, 64, 182], "relaxation volume, Å³": 8.5, "strain energy of the fixed cell, eV": 0.05, "atoms around the guest (x y z from it, Å)": "N 0.00 1.24 0.15; Al 0.00 -1.80 0.15; Ti -1.98 0.60 0.12; Ti 1.98 0.60 0.12; Ti 0.00 0.60 2.22; N 0.00 -1.73 -1.86; N -2.15 -1.57 0.26; N 2.15 -1.57 0.26; N 0.00 -1.56 2.17; Al 0.00 2.99 0.13; N 2.19 0.61 -1.99; N -2.19 0.61 -1.99; Ti -2.00 -1.43 -1.90; Ti 2.00 -1.43 -1.90; N -2.07 0.60 2.32; N 2.07 0.60 2.32; Al -2.08 -1.49 2.23; Al 2.08 -1.49 2.23; N 0.00 2.90 -1.84; N 2.13 2.75 0.26; N -2.13 2.75 0.26"}}, "at the N vacancy": {"lone vacancy's formation energy, eV": {"r²SCAN": 4.16, "r²SCAN+rVV10": 4.33, "PBEsol": 3.82, "RPBE": 3.12}, "solution energy, with the making of the vacancy, eV": {"from diamond": {"static": {"r²SCAN": 2.1, "r²SCAN+rVV10": 2.24, "PBEsol": 2.35, "RPBE": 1.55}}, "from CH₄, leaving H₂": {"static": {"r²SCAN": 3.45, "r²SCAN+rVV10": 3.46, "PBEsol": 3.64, "RPBE": 3.0}, "with zero-point energies": {"r²SCAN": 2.91, "r²SCAN+rVV10": 2.92, "PBEsol": 3.12, "RPBE": 2.48}}}, "binding energy, eV": {"static": {"r²SCAN": 6.76, "r²SCAN+rVV10": 6.85, "PBEsol": 6.34, "RPBE": 5.93}, "with zero-point energies": {"r²SCAN": 6.79, "r²SCAN+rVV10": 6.88, "PBEsol": 6.36, "RPBE": 5.95}}, "agreement": "r²SCAN, r²SCAN+rVV10, PBEsol and RPBE put the static binding energy from 5.93 to 6.85 eV, a spread of 14% of r²SCAN's value.", "log₁₀ of the vacancies per host atom that would trap half of the guests": {"100 °C": {"r²SCAN": -91.7, "r²SCAN+rVV10": -92.9, "PBEsol": -86.0, "RPBE": -80.4}, "400 °C": {"r²SCAN": -50.8, "r²SCAN+rVV10": -51.4, "PBEsol": -47.6, "RPBE": -44.6}, "800 °C": {"r²SCAN": -31.8, "r²SCAN+rVV10": -32.2, "PBEsol": -29.8, "RPBE": -27.9}}, "in r²SCAN": {"form": "The guest is on a site of N, 0.04 Å from its centre.", "guest's nearest atoms' distances, Å": {"Al": [2.01, 2.07, 2.07], "Ti": [2.05, 2.05, 2.13]}, "guest's Bader charge, e": -2.43, "guest's Bader volume, Å³": 13.4, "quanta of the guest's vibrations, meV": [81, 86, 89], "relaxation volume, Å³": 1.7, "strain energy of the fixed cell, eV": 0.0, "atoms around the guest (x y z from it, Å)": "Al 0.00 0.00 2.01; Ti -2.05 0.00 -0.05; Ti 2.05 0.00 -0.05; Al 0.00 2.07 -0.07; Al 0.00 -2.07 -0.07; Ti 0.00 0.00 -2.13; N 0.00 2.10 1.93; N 0.00 -2.10 1.93; N 0.00 -2.09 -2.06; N 0.00 2.09 -2.06; N 2.10 2.09 -0.17; N -2.10 -2.09 -0.17; N 2.10 -2.09 -0.17; N -2.10 2.09 -0.17; N -2.10 0.00 2.13; N 2.10 0.00 2.13; N 2.08 0.00 -2.24; N -2.08 0.00 -2.24"}}, "at the Ti vacancy": {"lone vacancy's formation energy, eV": {"r²SCAN": 2.19, "r²SCAN+rVV10": 2.36, "PBEsol": 2.95, "RPBE": 2.07}, "solution energy, with the making of the vacancy, eV": {"from diamond": {"static": {"r²SCAN": 6.87, "r²SCAN+rVV10": 7.1, "PBEsol": 7.75, "RPBE": 6.38}}, "from CH₄, leaving H₂": {"static": {"r²SCAN": 8.22, "r²SCAN+rVV10": 8.32, "PBEsol": 9.04, "RPBE": 7.83}, "with zero-point energies": {"r²SCAN": 7.7, "r²SCAN+rVV10": 7.8, "PBEsol": 8.54, "RPBE": 7.33}}}, "binding energy, eV": {"static": {"r²SCAN": 0.02, "r²SCAN+rVV10": 0.03, "PBEsol": 0.08, "RPBE": 0.05}, "with zero-point energies": {"r²SCAN": 0.02, "r²SCAN+rVV10": 0.03, "PBEsol": 0.08, "RPBE": 0.05}}, "agreement": "r²SCAN, r²SCAN+rVV10, PBEsol and RPBE put the static binding energy from 0.02 to 0.08 eV.", "note": "The guest is hardly bound, or repelled, at the places tried near that vacancy, and one further off may bind it more.", "the lone vacancy, in r²SCAN": "Its lowest form found isn't the plain one. Site with no atom of its own within 0.7 Å: Al (2.9 Å from the emptied site). An atom of Al (0.1 Å from the emptied site) stands on a site of Ti.", "in r²SCAN": {"form": "The guest lies 0.7 Å from the nearest site, which is one of N. Sites with no atom of their own within 0.7 Å: N (0.7 Å from the guest), Al (4.3 Å from the guest). An atom of Al (1.9 Å from the guest) stands on a site of Ti. An atom of N (1.4 Å from the guest) lies off the sites, or shares one.", "guest's nearest atoms' distances, Å": {"N": [1.38]}, "guest's Bader charge, e": -1.07, "guest's Bader volume, Å³": 9.4, "quanta of the guest's vibrations, meV": [80, 94, 131], "relaxation volume, Å³": 8.2, "strain energy of the fixed cell, eV": 0.05, "atoms around the guest (x y z from it, Å)": "N -0.02 0.95 -0.99; Al -0.02 -1.84 -0.41; Al -0.12 0.43 1.86; Ti 1.94 0.40 -0.47; Ti -1.96 0.40 -0.49; N -0.03 -1.74 1.68; N -2.11 0.42 1.65; Al -0.02 2.69 -0.45; Al 0.00 0.37 -2.71; N 2.12 -1.72 -0.35; N 2.08 0.41 1.76; N -2.15 -1.72 -0.35; N -0.03 2.46 1.56; N -0.01 -1.65 -2.44; Al 2.02 -1.63 1.64; Al -2.07 -1.59 1.68; N 2.08 2.52 -0.36; N -2.11 2.53 -0.36; N 2.06 0.42 -2.64; N -2.11 0.42 -2.67"}}}, "run_times": ["a perfect crystal, relaxed in r²SCAN in VASP, 5 runs (1 to 8 atoms): 50 to 2,509 s each on 32 vCPUs (AMD EPYC).", "a perfect crystal, relaxed in PBEsol in VASP, 4 runs (1 to 8 atoms): 27 to 818 s each on 32 vCPUs (AMD EPYC).", "a perfect crystal, relaxed in RPBE in VASP, 4 runs (1 to 8 atoms): 27 to 925 s each on 32 vCPUs (AMD EPYC, Intel Xeon).", "a perfect crystal, relaxed in r²SCAN+rVV10 in VASP, 4 runs (1 to 8 atoms): 52 to 1,733 s each on 32 vCPUs (AMD EPYC).", "a reference gas, relaxed in r²SCAN in VASP, with its vibrations, 3 runs (2 to 5 atoms): 197 to 443 s each on 16 vCPUs (AMD EPYC).", "a reference gas, relaxed in PBEsol in VASP, with its vibrations, 3 runs (2 to 5 atoms): 131 to 223 s each on 16 vCPUs (AMD EPYC).", "a reference gas, relaxed in RPBE in VASP, with its vibrations, 3 runs (2 to 5 atoms): 90 to 269 s each on 16 vCPUs (AMD EPYC, Intel Xeon).", "a reference gas, relaxed in r²SCAN+rVV10 in VASP, with its vibrations, 3 runs (2 to 5 atoms): 550 to 2,214 s each on 16 vCPUs (AMD EPYC).", "single points in r²SCAN and r²SCAN+rVV10 in VASP, with Bader charges by critic2, and r²SCAN's levels on the fine mesh, 12 runs (127 to 129 atoms): 3,148 to 9,035 s each on 32 vCPUs (AMD EPYC, Intel Xeon).", "a PBEsol single point in VASP, on the coarse mesh, 12 runs (127 to 129 atoms): 578 to 1,342 s each on 16 vCPUs (AMD EPYC, Intel Xeon).", "a RPBE single point in VASP, on the coarse mesh, 12 runs (127 to 129 atoms): 612 to 1,480 s each on 16 vCPUs (AMD EPYC, Intel Xeon).", "a search for forms and paths with the learned potential PET-OMat-S 1.0, which only proposes structures (129 atoms): 2,274 s on 8 vCPUs (AMD EPYC).", "a search for forms and paths with the learned potential PET-MAD-S 1.6, which only proposes structures (129 atoms): 1,830 s on 8 vCPUs (Intel Xeon).", "the choice of the next runs, with any further paths from the learned potential PET-OMat-S 1.0, 8 runs: 3 to 7 s each on 4 vCPUs (AMD EPYC, Intel Xeon).", "a r²SCAN single point in VASP, to screen a proposed structure, 90 runs (127 to 129 atoms): 455 to 1,266 s each on 16 vCPUs (AMD EPYC, Intel Xeon).", "a r²SCAN relaxation in VASP, with the guest's force constants, 10 runs (128 to 129 atoms): 1,872 to 3,160 s each on 32 vCPUs (AMD EPYC, Intel Xeon).", "a r²SCAN search for a saddle in VASP, with the guest's force constants and a descent to its ends, 7 runs (129 atoms): 1,527 to 5,941 s each on 32 vCPUs (AMD EPYC, Intel Xeon).", "a r²SCAN search for a saddle in VASP, from an elastic band, with the guest's force constants and a descent to its ends, 5 runs (129 atoms): 5,111 to 10,281 s each on 32 vCPUs (AMD EPYC, Intel Xeon).", "PBEsol single points in VASP, with and without spin, 5 runs (128 to 129 atoms): 1,474 to 1,935 s each on 16 vCPUs (AMD EPYC, Intel Xeon).", "a search for single sites' forms with the learned potential PET-MAD-S 1.6, which only proposes structures, 3 runs (127 atoms): 409 to 637 s each on 4 vCPUs (AMD EPYC, Intel Xeon).", "a search for single sites' forms with the learned potential PET-OMat-S 1.0, which only proposes structures, 6 runs (127 atoms): 45 to 421 s each on 4 vCPUs (AMD EPYC, Intel Xeon).", "a r²SCAN relaxation in VASP, 4 runs (127 atoms): 893 to 1,610 s each on 32 vCPUs (AMD EPYC, Intel Xeon).", "a search for the guest's forms at a vacancy with the learned potential PET-OMat-S 1.0, which only proposes structures, 6 runs (128 atoms): 108 to 729 s each on 8 vCPUs (AMD EPYC).", "a search for the guest's forms at a vacancy with the learned potential PET-MAD-S 1.6, which only proposes structures, 3 runs (128 atoms): 154 to 351 s each on 8 vCPUs (AMD EPYC)."]}